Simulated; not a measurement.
{"formula": "Cs2KScAs2", "space_group": "Ibam", "property": "effective masses", "method": {"name": "r²SCAN+rVV10 without spin–orbit coupling or phonons, as the bare bands' conductivity masses, averaged over each edge's carriers at 300 K", "program": "The DFT code and BoltzTraP2 26.3.1", "known_error": "In our tests against HSE06 with spin–orbit coupling, r²SCAN's mean masses were 8% off for the electrons of 12 semiconductors and 13% off for the holes of nine, which were mostly too light."}, "notes": ["A carrier's mass is the harmonic mean over directions.", "The distance to the next band is the least at one k-point, among the states within 0.1 eV of the edge.", "The remaining notes are on the crystal's structure and ground state.", "The gap in r²SCAN+rVV10 is typically 20 to 30% too narrow, by our tests."], "values": {"electron_mass_mₑ": 0.53, "electron_masses_by_direction_mₑ": {"along c": 0.31, "along a": 0.64, "along b": 1.1}, "electron_density_of_states_mass_mₑ": 0.59, "effective_density_of_conduction_states_at_300_K_per_cm3": 1.1e+19, "conduction_bottom_at": "Γ", "distance_to_the_next_conduction_band_eV": 0.06, "hole_mass_mₑ": 1.0, "hole_masses_by_direction_mₑ": {"along c": 0.45, "along a": 1.4, "along b": 36}, "hole_density_of_states_mass_mₑ": 2.1, "effective_density_of_valence_states_at_300_K_per_cm3": 7.9e+19, "valence_top_at": "Γ", "distance_to_the_next_valence_band_eV": 0.34}, "structure": {"cell": {"a": 7.619, "b": 16.083, "c": 7.014}, "sites": [["Cs", "8j", 0.2665, 0.3176, 0], ["K", "4a", 0, 0, 0.25], ["Sc", "4b", 0.5, 0, 0.25], ["As", "8j", 0.1888, 0.5897, 0]], "relaxed_in": "r²SCAN+rVV10", "starting_structure": "a guess, made by putting other elements into another crystal's structure, and relaxing or resizing it with learned potentials"}, "ground_state": {"method": "r²SCAN+rVV10", "program": "dft", "energy_above_hull_meV_per_atom": 0, "magnetic_order": "none"}, "run_times": {"this_property": ["r²SCAN+rVV10 single point with band energies, 6 runs (12 atoms, 24 k-points): from 12 s (bands at 30 k-points) to 34 s (bands at 115 k-points) on 16 vCPUs (Intel Xeon), summing to 2.5 min.", "r²SCAN+rVV10 single point with band energies (12 atoms, 24 k-points, bands at 1 k-point): 16 s on 4 vCPUs (Intel Xeon).", "BoltzTraP2, band interpolation and Boltzmann transport (12 atoms, 6 bands, 528 irreducible k-points): 17 s on 4 vCPUs (AMD EPYC).", "Together these used 41 vCPU-minutes."]}}